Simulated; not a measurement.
{"property": "nucleation of a metal on a surface: a small cluster, flat against heaped", "metal": "Mg", "atoms": 4, "substrate": "Si(111), with one H on each top Si atom", "series": ["Mg clusters on Si(111), with one H on each top Si atom, by the number of atoms", "Clusters of 4 atoms on Si(111), with one H on each top Si atom, by the metal", "Clusters of 4 Mg atoms, by the substrate"], "slab": "The slab was cut from the bulk crystal, with 3 bilayers and an H-capped back. The lowest bilayer and its H are held. Its cell has 72 atoms.", "method": "Plane-wave PAW DFT, with a dipole correction, a 2×2 k-mesh and 0.03 eV of Gaussian smearing, from which the energies are extrapolated to none. r²SCAN+rVV10 (cutoff 510 eV) chose the structures. PBEsol (510 eV) and rev-vdW-DF2 (510 eV) relaxed those again wherever they give a value, with no wider search. All are on r²SCAN+rVV10's lattice. HSE06+D3(BJ) (510 eV) gives single points on r²SCAN+rVV10's structures. In the DFT code each final energy had a search for lower electronic states with collinear spins, which doesn't try every magnetic order. There is no spin–orbit, zero-point or thermal term, and no vibrations were calculated. The free atom is in each method's lowest state, which needn't be the real atom's.", "search": "The learned potentials PET-MAD-S v1.6.0 and PET-OMat-S v1.0.0 (with D3) and a third one relaxed 450 random, grown and altered starts, and any that split or came within 4.3 Å of its periodic image was dropped. r²SCAN+rVV10 at 450 eV on a 1×1 k-mesh shifted off Γ began to relax 19 of their low structures, and went on with 8, of which 5 had the full settings. A potential also chose some of the relaxations' steps, but every structure here ends on DFT's own forces (at most 0.06 eV/Å, or 0.08 in the other relaxed methods).", "definitions": "A cluster is heaped if an atom sits on top of others, or stands over 1.2 Å above one and clearly further from the slab, so an upright one counts. Any other is called flat, and can be tilted, puckered or even three-dimensional. Either may be a saddle. One under which a bond of the slab has parted counts apart, as reacted. Reactions, alloying and defects weren't searched for. But for their difference, the energies are of the lower of flat and heaped, and a positive binding is a gain.", "known_errors": "This method missed our own marks against measurements. In r²SCAN+rVV10, dimers' binding on metals had a median error of 47% (0.09 eV; always guessing the measured median gives 34%), too strong in 6 of 14, with the right sign in 10 of 11 changes over 0.1 eV. Lone atoms' binding, nearly all on metals, had a median error of 26% (0.53 eV; always guessing the measured median gives 15%), too strong in 21 of 26, with the right sign in 48 of 62 changes over 0.1 eV. Whether the flat cluster of six is the lower gave the observed wetting in 50 of 59 pairs, and wrongly said 'wets' in 9 and 'does not wet' in 0, while guessing that metals alone are wetted gets 50. No nitride, silica or passivated face was among these. A search of twice the effort from another seed, on 25 random pairs of this sort, ended over 0.1 eV lower for 8 of 129 structures and as much higher for 1 (by at most 1.2 eV, or 11% of that one's binding against free atoms). It found 6 forms that the first hadn't, and missed 3. With a denser mesh (and a metal one layer thicker) or a wider sheet, the binding per atom of 12 clusters of four against free atoms moved by at most 0.09 eV (2%). Heaped less flat moved by at most 0.11 eV (10% of its mean size), but for one case whose new search missed the lowest heap, by 2.0 eV.", "doubts": ["Some of these results are doubtful; see the notes after them."], "energies_eV": {"heaped less flat, for the whole cluster (positive if flat is lower)": {"r²SCAN+rVV10": -0.42, "PBEsol": -0.23, "rev-vdW-DF2": -0.15, "HSE06+D3(BJ)": -0.03}, "binding per atom, against lone adatoms": {"r²SCAN+rVV10": 0.41, "PBEsol": 0.4, "rev-vdW-DF2": 0.22, "HSE06+D3(BJ)": 0.22}, "binding of the last atom, against a lone adatom": {"r²SCAN+rVV10": 0.8, "PBEsol": 0.6, "rev-vdW-DF2": 0.41}, "energy per atom over the bulk metal": {"r²SCAN+rVV10": 1.3, "PBEsol": 1.19, "rev-vdW-DF2": 1.01}, "binding per atom, against free atoms": {"r²SCAN+rVV10": 0.52, "PBEsol": 0.52, "rev-vdW-DF2": 0.37, "HSE06+D3(BJ)": 0.52}, "binding against two clusters, of 2 and 2 atoms": {"r²SCAN+rVV10": 1.23, "PBEsol": 0.99, "rev-vdW-DF2": 0.68, "HSE06+D3(BJ)": 0.38}}, "agreement_on_the_sign": {"heaped less flat, for the whole cluster (positive if flat is lower)": "too close to tell, as a value is within 0.05 eV of zero", "binding per atom, against lone adatoms": "all 4 methods agree"}, "reacted_over_the_lowest_intact_in_r²SCAN+rVV10_eV": -0.51, "structures_in_r²SCAN+rVV10": {"surface_cell_ang": [[11.53, 0.0], [-5.77, 9.99]], "flat": {"shape": "planar", "raised_atoms": 0, "distances_between_neighbours_ang": [3.09, 3.1, 3.13, 3.23], "each_atom's_nearest_in_the_slab_ang": ["H 2.72, H 2.89, H 3.09", "H 2.78, H 3.03", "H 2.51", "H 2.53"], "heights_over_the_clean_slab's_highest_atom_but_H_ang": [3.37, 3.62, 3.35, 3.41], "largest_move_of_a_slab_atom_but_H_ang": 0.02, "bader_charge_e": 0.62, "atoms'_Hirshfeld_moments_muB": [0.0, 0.0, 0.0, 0.0], "moment_of_the_cell_muB": 0.0, "highest_filled_and_lowest_empty_level_on_the_mesh_from_the_vacuum_eV": [-3.9, -3.58], "binding_within_the_cluster_lifted_off_and_frozen_eV": 0.85, "binding_of_that_frozen_cluster_to_the_slab_eV": 0.81, "distance_to_its_periodic_image_ang": 5.2, "atoms_from_its_middle_ang": ["Mg 0.42 0.47 -0.07", "Mg 3.61 0.93 0.19", "Mg -1.33 -2.08 -0.09", "Mg -2.71 0.68 -0.03"], "nearest_slab_atoms_ang": ["H -1.39 -0.37 -1.92", "H 2.44 -0.40 -1.95", "H 4.36 2.94 -1.95", "H -3.35 2.95 -1.94", "H 0.54 2.93 -1.94", "H 0.53 -3.76 -1.94", "H -3.35 -3.76 -1.94", "H -5.28 -0.40 -1.93"]}, "heaped": {"shape": "three-dimensional", "raised_atoms": 1, "distances_between_neighbours_ang": [3.03, 3.04, 3.04, 3.06, 3.07, 3.07], "each_atom's_nearest_in_the_slab_ang": ["H 3.19", "H 5.31", "H 3.06, H 3.30", "H 3.04, H 3.40"], "heights_over_the_clean_slab's_highest_atom_but_H_ang": [4.56, 6.6, 3.94, 3.94], "largest_move_of_a_slab_atom_but_H_ang": 0.02, "bader_charge_e": 0.19, "atoms'_Hirshfeld_moments_muB": [0.0, 0.0, 0.0, 0.0], "moment_of_the_cell_muB": 0.0, "highest_filled_and_lowest_empty_level_on_the_mesh_from_the_vacuum_eV": [-4.47, -3.69], "binding_within_the_cluster_lifted_off_and_frozen_eV": 1.76, "binding_of_that_frozen_cluster_to_the_slab_eV": 0.32, "distance_to_its_periodic_image_ang": 8.9, "atoms_from_its_middle_ang": ["Mg 0.83 1.65 -0.20", "Mg -0.19 -0.39 1.84", "Mg 1.04 -1.31 -0.82", "Mg -1.67 0.05 -0.82"], "nearest_slab_atoms_ang": ["H -3.31 0.81 -3.26", "H 2.45 -2.52 -3.26", "H 0.55 0.84 -3.27"]}, "reacted": {"shape": "three-dimensional", "distances_between_neighbours_ang": [2.87, 2.87, 2.88, 2.97, 3.35, 3.47], "each_atom's_nearest_in_the_slab_ang": ["H 2.66", "H 1.93", "H 1.97", "H 1.97, Si 2.80"], "heights_over_the_clean_slab's_highest_atom_but_H_ang": [4.87, 2.21, 3.62, 2.68], "slab_bonds_parted": {"H–Si": 1}, "largest_move_of_a_slab_atom_but_H_ang": 0.21, "atoms'_Hirshfeld_moments_muB": [0.0, 0.0, 0.0, 0.0], "moment_of_the_cell_muB": 0.0, "highest_filled_and_lowest_empty_level_on_the_mesh_from_the_vacuum_eV": [-4.07, -3.49], "distance_to_its_periodic_image_ang": 8.6, "atoms_from_its_middle_ang": ["Mg 0.40 -0.41 1.52", "Mg 1.52 -0.37 -1.13", "Mg -0.64 1.96 0.27", "Mg -1.29 -1.19 -0.66"], "nearest_slab_atoms_ang": ["H -0.22 0.45 -0.91", "H 1.95 1.69 -1.89", "H 3.67 -1.47 -1.87", "H -2.07 1.85 -1.83", "Si -0.07 -1.61 -3.14", "H -3.92 -1.57 -1.85", "Si 1.78 -0.50 -4.15", "Si 1.87 1.75 -3.42", "Si 3.75 -1.54 -3.39"]}}, "states_in_HSE06+D3(BJ)": {"flat": {"moment_of_the_cell_muB": 0.0, "highest_filled_and_lowest_empty_level_on_the_mesh_from_the_vacuum_eV": [-4.0, -3.44]}, "heaped": {"moment_of_the_cell_muB": 0.0, "highest_filled_and_lowest_empty_level_on_the_mesh_from_the_vacuum_eV": [-4.64, -3.53]}, "clean slab": {"band_edges_from_the_vacuum_on_a_3x3_mesh_through_Gamma_eV": [-5.15, -3.44]}, "D3's_part_of_heaped_less_flat_which_can_jump_with_coordination_eV": 0.48}, "lone_adatom": {"binding_against_the_free_atom_eV": {"r²SCAN+rVV10": 0.11, "PBEsol": 0.12, "rev-vdW-DF2": 0.14, "HSE06+D3(BJ)": 0.3}, "in_r²SCAN+rVV10": {"each_atom's_nearest_in_the_slab_ang": ["H 3.33"], "heights_over_the_clean_slab's_highest_atom_but_H_ang": [3.97], "largest_move_of_a_slab_atom_but_H_ang": 0.01, "bader_charge_e": 0.07, "atoms'_Hirshfeld_moments_muB": [0.0], "moment_of_the_cell_muB": 0.0, "highest_filled_and_lowest_empty_level_on_the_mesh_from_the_vacuum_eV": [-4.75, -3.68]}}, "free_atom's_unpaired_electrons": {"r²SCAN+rVV10": 0.0, "PBEsol": 0.0, "rev-vdW-DF2": 0.0, "HSE06+D3(BJ)": 0.0}, "bulk_metal_cohesive_energy_eV": {"r²SCAN+rVV10": 1.82, "PBEsol": 1.72, "rev-vdW-DF2": 1.37}, "clean_slab_in_r²SCAN+rVV10": {"band_edges_from_the_vacuum_on_a_3x3_mesh_through_Gamma_eV": [-4.92, -3.63]}, "other_runs": "Those of the lone adatom, the clean slab and the other references are in this pair's record of two atoms, and each smaller cluster's in its own.", "notes_on_the_results": {"doubts": ["The lone adatom is only metastable. A separate search found one that stretches or opens a bond of the surface, and is more strongly bound by 0.49 eV in r²SCAN+rVV10 (82% of its binding), 0.33 eV in PBEsol (73% of its binding) and 0.26 eV in rev-vdW-DF2 (65% of its binding).", "With 4 Mg a learned potential gave a lower structure that came too near its periodic image, such as an endless chain, so a larger cell may hold a lower and longer shape.", "With 4 Mg a reacted structure lies lower in r²SCAN+rVV10, so the intact ones that the energies use are only metastable.", "The program questioned the state or energy of the flat cluster in HSE06+D3(BJ) (dispersion_reference_change)."]}, "run_times": ["relaxations with a learned potential, and not DFT, 5 runs (76 atoms): 1 to 5 s each on one shared H100.", "search for a cluster's structures on the learned potential PET-MAD-S v1.6.0 (76 atoms): 454 s on 8 vCPUs (AMD EPYC).", "search for a cluster's structures on the learned potential PET-OMat-S v1.0.0 (76 atoms): 460 s on 8 vCPUs (AMD EPYC).", "r²SCAN+rVV10 points of a first look at a cluster, in the DFT code, 6 runs (76 atoms): 115 to 437 s each on 8 vCPUs (AMD EPYC 9755, Intel Xeon).", "r²SCAN+rVV10 points of a first look at a cluster (first steps chosen on PET-MAD-S v1.6.0, corrected to them), in the DFT code, 4 runs (76 atoms): 98 to 234 s each on 8 vCPUs (AMD EPYC, AMD EPYC 9755, Intel Xeon).", "r²SCAN+rVV10 points of a first look at a cluster (first steps chosen on PET-OMat-S v1.0.0, corrected to them), in the DFT code, 9 runs (76 atoms): 114 to 306 s each on 8 vCPUs (AMD EPYC, AMD EPYC 9755, Intel Xeon).", "r²SCAN+rVV10 points that relax a cluster (first steps chosen on PET-OMat-S v1.0.0, corrected to them), in the DFT code, 3 runs (76 atoms): 72 to 166 s each on 8 vCPUs (AMD EPYC 9755).", "r²SCAN+rVV10 points that relax a cluster, in the DFT code, 2 runs (76 atoms): 26 to 165 s each on 8 vCPUs (AMD EPYC, AMD EPYC 9755).", "r²SCAN+rVV10 points that relax a cluster, with the search for lower states, in the DFT code, 3 runs (76 atoms): 183 to 197 s each on 16 vCPUs (AMD EPYC).", "r²SCAN+rVV10 points that relax a cluster, with the search for lower states (first steps chosen on PET-OMat-S v1.0.0, corrected to them), in the DFT code, 2 runs (76 atoms): 364 to 455 s each on 16 vCPUs (AMD EPYC, Intel Xeon).", "PBEsol points that relax a cluster, with the search for lower states, in the DFT code, 2 runs (76 atoms): 124 to 149 s each on 16 vCPUs (Intel Xeon).", "rev-vdW-DF2 points that relax a cluster, with the search for lower states, in the DFT code, 2 runs (76 atoms): 129 to 159 s each on 16 vCPUs (AMD EPYC, AMD EPYC 9755).", "HSE06+D3(BJ) single point of a cluster on its slab, with the search for lower states, in the DFT code, 2 runs (76 atoms): 403 to 647 s each on 32 vCPUs (Intel Xeon).", "r²SCAN+rVV10 single points of a cluster lifted off its slab, with the search for lower states, in the DFT code, 2 runs (4 atoms): 205 to 309 s each on 8 vCPUs (Intel Xeon)."]}